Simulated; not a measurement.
{"formula": "Sr2ZnO3", "space_group": "Pnma", "property": "pair of antisites", "of": {"defect": "Sr and Zn on each other's sites", "ends_as": "another defect, in which an exchanged atom lies far from the site that it was given", "charge": 0}, "method": {"name": "r²SCAN supercell, relaxed in a fixed cell", "program": "dft", "known_error": "It wasn't checked against measurement; in our tests larger cells changed it by up to 0.52 eV, and may change it by more where the two atoms aren't neighbours or leave their sites."}, "notes": ["Two nearby atoms of unlike elements, from among Sr and Zn, were exchanged in a supercell of 96 atoms that repeats every 10.0 Å, and all atoms were relaxed in the fixed cell.", "Only the neutral defect was calculated, though in a crystal with a gap a charged one may cost less.", "An element's sites are numbered in the order in which the structure lists them.", "The remaining notes are on the crystal's structure and ground state.", "The gap in r²SCAN is typically 20 to 30% too narrow, by our tests."], "caution": "Some of these results are doubtful; see the notes after them.", "values": {"energy_to_exchange_two_nearby_atoms_eV": 2.21}, "structure": {"cell": {"a": 7.222, "b": 3.485, "c": 13.917}, "sites": [["Sr", "4c", 0.0912, 0.25, 0.2175], ["Sr", "4c", 0.2196, 0.25, 0.9514], ["Zn", "4c", 0.1121, 0.25, 0.6248], ["O", "4c", 0.0197, 0.25, 0.4], ["O", "4c", 0.1655, 0.25, 0.7667], ["O", "4c", 0.363, 0.25, 0.5711]], "relaxed_in": "r²SCAN", "starting_structure": "a guess, made by putting other elements into another crystal's structure, and relaxing or resizing it with learned potentials"}, "ground_state": {"method": "r²SCAN", "program": "dft", "energy_above_hull_meV_per_atom": 6, "magnetic_order": "none"}, "notes_on_the_results": {"notes": ["The cheapest pair is Sr2–Zn (3.03 Å), whose exchange takes 2.21 eV.", "The exchanged Zn ends 1.0 Å from the site that it was given, so the energy is that of what the swap turns into, and not of a plain pair of antisites. The distances that shorten by 0.4 Å or more, to under 3.6 Å, are 3 Sr–Zn from 3.85 to 3.15 Å, 1 O–Sr from 3.20 to 2.59 Å, 1 O–Zn from 2.59 to 1.90 Å, 2 O–Zn from 2.48 to 1.91 Å and 2 Sr–Zn from 4.21 to 3.55 Å. In all, 1 Zn and 1 Sr move by 0.7 to 1.0 Å.", "The crystal's gap in r²SCAN is 3.29 eV, and the swap leaves no level deep in it, and no free electrons or holes. Its filled levels lie up to about 0.2 eV above the valence band.", "A learned potential (PET-OMat) gave DFT its first guesses, and found no other low minimum by pushing the atoms around this pair, leaving aside any in which it goes back. Also relaxed: Sr2–Zn (3.22 Å), 0.36 eV higher; Sr1–Zn (3.05 Å), 0.78 eV higher; Sr1–Zn (3.16 Å), 0.87 eV higher."]}, "run_times": {"this_property": ["The learned potential PET-OMat, relaxations of a supercell with an antisite pair (96 atoms, 4 defect positions): 53 s on 16 vCPUs (Intel Xeon).", "r²SCAN relaxation in a fixed cell, 5 runs (96 atoms, 4 k-points): from 18 s to 33 s (both of those: 5 steps) on 16 vCPUs (AMD EPYC), summing to 2.4 min.", "r²SCAN single point, 9 runs (96 atoms): from 30 s (4 k-points, spin-polarised) to 51 s (16 k-points) on 16 vCPUs (AMD EPYC), summing to 5.7 min.", "r²SCAN single point, 2 runs (24 atoms): 9 s (16 k-points) and 18 s (64 k-points) on 4 vCPUs (AMD EPYC).", "Together these used 2.4 vCPU-hours.", "Its runs, timed or not, include those on the perfect crystal."]}}